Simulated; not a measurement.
{"solid": "RhI3", "about": "A crystal that was tested as a rival to conductors in their atomic layer deposition. It may be unstable, or no solid at these temperatures. It was relaxed from a database's structure, with no shaking. No other forms were searched, so this needn't be the lowest or the usual one.", "method": "Plane-wave PAW DFT, with no Hubbard U or spin–orbit coupling. rev-vdW-DF2 made the structures, and the other functionals are single points on those. Each energy had a search for lower electronic states, and is extrapolated to no smearing. optB88-vdW is close kin to rev-vdW-DF2, so their agreement shows little, and RPBE has no dispersion, which leaves layered and molecular crystals strained or unbound. Every functional's thermal terms come from rev-vdW-DF2's harmonic phonons (by phonopy), at a fixed volume, with no electronic, magnetic or configurational entropy. Melting, sublimation and other changes of phase are ignored.", "lab_check": "This sort of solid hasn't been checked against measurements here.", "formation_in_eV_an_atom": {"from": "solid Rh and I₂ as an ideal gas at 1 bar", "static_energy": {"rev-vdW-DF2": -0.564, "r²SCAN+rVV10": -0.658, "optB88-vdW": -0.623, "RPBE": -0.25}, "agreement_on_that": "The methods agree on the sign, and range over 0.41 eV an atom, or 78% of their mean.", "enthalpy_at_298_K": {"rev-vdW-DF2": -0.549, "r²SCAN+rVV10": -0.643, "optB88-vdW": -0.608, "RPBE": -0.235}, "free_energy_at_200_°C": {"rev-vdW-DF2": -0.247, "r²SCAN+rVV10": -0.341, "optB88-vdW": -0.306, "RPBE": 0.067}, "free_energy_at_300_°C": {"rev-vdW-DF2": -0.185, "r²SCAN+rVV10": -0.279, "optB88-vdW": -0.244, "RPBE": 0.129}, "free_energy_at_400_°C": {"rev-vdW-DF2": -0.124, "r²SCAN+rVV10": -0.218, "optB88-vdW": -0.183, "RPBE": 0.19}}, "in_rev-vdW-DF2": {"space_group": "C2/m (12)", "volume_in_Å³_an_atom": 32.96, "shortest_distances_in_Å": {"I–Rh": 2.676}, "structure": {"cell": {"a_Å": 6.828, "b_Å": 6.828, "c_Å": 6.854, "alpha": 98.716, "beta": 98.716, "gamma": 120.0}, "fractional_positions": "Rh 0.8334 0.1666 0.0000; Rh 0.1666 0.8334 0.0000; I 0.9223 0.5697 0.2306; I 0.0777 0.4303 0.7694; I 0.4303 0.0777 0.7694; I 0.5697 0.9223 0.2306; I 0.2179 0.2179 0.2330; I 0.7821 0.7821 0.7670"}, "phonons": {"atoms_in_the_supercell": 24, "highest_in_cm⁻¹_with_no_LO–TO_splitting": 210, "zero_point_energy_in_eV_an_atom": 0.022, "entropy_at_298_K_in_J/K_a_mole_of_formula_units": 174.1}}, "Kohn–Sham_gap_in_eV_on_the_k-mesh,_which_can_miss_the_band_edges_or_a_crossing": {"rev-vdW-DF2": 0.9, "r²SCAN+rVV10": 1.17, "optB88-vdW": 0.92, "RPBE": 0.96}, "run_times": ["rev-vdW-DF2 relaxation of a crystal (8 atoms): 11 s on 16 vCPUs (AMD EPYC).", "rev-vdW-DF2 single point, with a search for lower electronic states (8 atoms): 14 s on 16 vCPUs (AMD EPYC).", "r²SCAN+rVV10 single point, with a search for lower electronic states (8 atoms): 29 s on 16 vCPUs (AMD EPYC).", "optB88-vdW single point, with a search for lower electronic states (8 atoms): 12 s on 16 vCPUs (AMD EPYC).", "RPBE single point, with a search for lower electronic states (8 atoms): 15 s on 16 vCPUs (AMD EPYC).", "rev-vdW-DF2 forces for phonopy's finite displacements, in the DFT code (24 atoms): 55 s on 16 vCPUs (AMD EPYC)."]}